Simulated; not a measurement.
{"subject": "Diffusion of Ni along the coincidence interface of Rh(111) with β-Si3N4(0001)", "series": ["Solutes and the host's own atoms diffusing along the coincidence interface of Rh(111) with β-Si3N4(0001), in which the moving element changes", "Diffusion of Ni along interfaces of Rh (fcc), in which the liner or cap changes"], "method": "Plane-wave PAW r²SCAN, at a cutoff of 510 eV, with no spin–orbit coupling, zero-point energy, tunnelling or entropy. The periodic cell has 293 sites and one defect, 13.4 Å from its images. Its size is fixed, as are the atoms at its second interface, 10.7 Å away through the Rh and 12.0 Å on the other side. The perfect crystal's cell has 108 sites, and meshes that are about as dense. A learned potential proposed the defect's forms and the hops between them, some of several atoms at once, from 4.4 Å into the Rh, where heights are negative, to 1.0 Å beyond the interface. The guest wasn't tried on the sites of the Si3N4 or inside that, where it may lie lower. An optimiser of ours then relaxed on r²SCAN's forces the forms that might be lowest, and the forms and saddles of the lowest routes, aiming at 0.03 eV/Å, on 2 k-points and with a Gaussian smearing of 0.25 eV. It passed by those of the host's hops that the potential, corrected by the case's DFT results, put about 0.3 eV or more under their route's top. For some lesser hop it found only a path that stays under the route's top, and no saddle. Hops in which atoms pass from site to site in a ring round the cell were left out. Each relaxed hop was traced from end to end, in steps that move no atom by more than about 1 Å, so a short one may have no points but its ends and its top. No frequencies were calculated. Each energy is a single point on 19 k-points, with a search for lower electronic states, extrapolated from a smearing of 0.15 eV. There the program solves a few k-points and interpolates to the rest, and the search's trials take a coarser mesh. The other methods are such single points on r²SCAN's deciding structures, on 19 k-points, scaled to their own volume of Rh: PBEsol (480 eV, lengths × 0.9943) and RPBE (480 eV, lengths × 1.0142). Lengths, charges and moments are r²SCAN's. A route is a chain of hops that carries Ni on without end, at least partly along the named direction, and its migration barrier is its highest point over that defect's lowest form. A guest and its vacancy or extra atom travel together, within about half the cell's width, so routes on which they part are left out. Each activation energy counts from the lowest state in its own cell, so where the interface binds the mover it can have a higher one than the crystal and still carry more. An activation energy adds the cost of forming that defect from the lowest state of Ni in the same cell, with the host's atoms taken from or given to the perfect crystal.", "known_errors": "In random cases without a gap, a second search, twice as hard and on another potential, changed the easiest direction's value by 0.03 eV on average (2% of the mean value), and by over 0.1 eV in 4 of 32, and the other direction's by 0.02 eV on average (1% of the mean value), and by over 0.1 eV in 3 of 32. In tests, mostly of metals' grain boundaries, a new search in a cell of about twice the area changed the easiest direction's value by 0.15 eV on average (8% of the mean value), and by over 0.1 eV in 7 of 12, and the other direction's by 0.13 eV on average (6% of the mean value), and by over 0.1 eV in 3 of 11. One ordered boundary or interface at 0 K isn't a real one, which is more disordered and has many routes.", "lab_check": "This sort missed its lab check, of activation energies along wires' interfaces. Differences between liners or caps were off by 0.39 eV, or 128% of their measured size. Real liners and caps are often amorphous, and ours are crystals.", "clean_interface": {"method": "r²SCAN", "surface_cells_of_wire_and_partner": [25, 3], "angle_between_their_shortest_lattice_vectors_deg": 30.0, "wire_strain_percent": 0, "partner_principal_strains_percent": [2.0, 2.0], "wire_thickness_A": 10.7, "partner_thickness_A": 12.0, "wire_atoms_in_a_full_layer": 25, "wire_atoms_added_at_the_interface": 0, "wires_outer_layers": [{"atoms": 25, "spacing_from_the_partners_first_layer_A": 1.95}], "pairs_across_the_interface": {"Rh-N": {"shortest_A": 2.08, "within_2.56_A": {"pairs_per_nm2": 11.5, "mean_A": 2.2}}, "Rh-Si": {"shortest_A": 2.26, "within_3.04_A": {"pairs_per_nm2": 19.2, "mean_A": 2.67}}}, "work_of_separation_J_m2": 2.5, "work_of_parting_one_layer_within_the_wire_J_m2": 3.88, "found_by": "learned potentials' searches over translations and the number of the wire's atoms, with the lowest forms relaxed in r²SCAN. The orientation and termination were chosen, and the interface was kept sharp."}, "in_the_perfect_crystal": [{"defect": "Ni on a site", "searched": {"PET-MAD": {"starts": 5, "forms": 1}, "r²SCAN": {"forms": 1}}, "forms": [{"form": "A", "Ni": {"neighbours_A": {"Rh": [2.67, 2.67, 2.67, 2.67, 2.67, 2.67, 2.67, 2.67, 2.67, 2.67, 2.67, 2.67]}, "next_atom_beyond_those_A": 3.79, "Voronoi_volume_A3": 13.4, "from_the_nearest_Rh_site_A": 0.0, "Bader_charge_e": 0.26, "moment_muB": 0.87}, "over_the_lowest_form_eV": {"r²SCAN": 0.0}}], "lowest_form_over_the_lowest_state_of_Ni_here_eV": {"r²SCAN": 0.0, "PBEsol": 0.0, "RPBE": 0.0}}, {"defect": "Ni in place of Rh, with one Rh vacancy", "searched": {"PET-MAD": {"starts": 20, "forms": 4, "paths": 9}, "r²SCAN": {"forms": 4, "paths": 2}}, "forms": [{"form": "A", "Ni": {"neighbours_A": {"Rh": [2.66, 2.66, 2.66, 2.67, 2.67, 2.67, 2.67, 2.67, 2.67, 2.67, 2.69, 2.69]}, "next_atom_beyond_those_A": 3.79, "Voronoi_volume_A3": 13.5, "from_the_nearest_Rh_site_A": 0.0, "Bader_charge_e": 0.25, "moment_muB": 0.81}, "emptiest_Rh_site_before_it_was_emptied": {"neighbours_A": {"Rh": [2.69, 2.69, 2.69, 2.69, 2.69, 2.69, 2.69, 2.69, 2.69, 2.69, 2.69, 2.69]}, "next_atom_beyond_those_A": 3.8, "Voronoi_volume_A3": 13.7}, "nearest_atom_to_that_site_now_A": 2.64, "Ni_to_that_A": 4.65, "over_the_lowest_form_eV": {"r²SCAN": 0.0}}, {"form": "B", "Ni": {"neighbours_A": {"Rh": [2.66, 2.66, 2.66, 2.66, 2.67, 2.67, 2.67, 2.67, 2.67, 2.67, 2.69, 2.69]}, "next_atom_beyond_those_A": 3.79, "Voronoi_volume_A3": 13.5, "from_the_nearest_Rh_site_A": 0.01, "Bader_charge_e": 0.28, "moment_muB": 0.91}, "emptiest_Rh_site_before_it_was_emptied": {"neighbours_A": {"Rh": [2.69, 2.69, 2.69, 2.69, 2.69, 2.69, 2.69, 2.69, 2.69, 2.69, 2.69, 2.69]}, "next_atom_beyond_those_A": 3.8, "Voronoi_volume_A3": 13.7}, "nearest_atom_to_that_site_now_A": 2.64, "Ni_to_that_A": 5.36, "over_the_lowest_form_eV": {"r²SCAN": 0.01}}, {"form": "C", "Ni": {"neighbours_A": {"Rh": [2.63, 2.63, 2.63, 2.63, 2.65, 2.65, 2.68, 2.68, 2.68, 2.68, 2.71]}, "next_atom_beyond_those_A": 3.74, "Voronoi_volume_A3": 14.3, "from_the_nearest_Rh_site_A": 0.03, "Bader_charge_e": 0.25, "moment_muB": 0.79}, "emptiest_Rh_site_before_it_was_emptied": {"neighbours_A": {"Rh": [2.69, 2.69, 2.69, 2.69, 2.69, 2.69, 2.69, 2.69, 2.69, 2.69, 2.69, 2.69]}, "next_atom_beyond_those_A": 3.8, "Voronoi_volume_A3": 13.7}, "nearest_atom_to_that_site_now_A": 2.63, "Ni_to_that_A": 2.65, "over_the_lowest_form_eV": {"r²SCAN": 0.05}}], "lowest_form_over_the_lowest_state_of_Ni_here_eV": {"r²SCAN": 1.8, "PBEsol": 2.03, "RPBE": 1.68}, "main_hops": [{"hop": 1, "between_forms": ["C", "C"], "atoms_that_move_A": [["Ni", 2.62]], "Ni_at_the_top": {"neighbours_A": {"Rh": [2.41, 2.41, 2.41, 2.41, 2.91, 2.91, 2.91, 2.91]}, "next_atom_beyond_those_A": 3.53, "Voronoi_volume_A3": 16.7, "Bader_charge_e": 0.37, "moment_muB": 1.08}, "top_over_its_two_ends_eV": {"r²SCAN": [1.12, 1.12]}, "top_over_the_lowest_form_eV": {"r²SCAN": 1.16}}, {"hop": 2, "between_forms": ["C", "C"], "atoms_that_move_A": [["Rh", 2.58]], "Rh_at_the_top": {"neighbours_A": {"Ni": [2.38], "Rh": [2.44, 2.47, 2.54, 2.78, 2.78, 3.04, 3.04]}, "next_atom_beyond_those_A": 3.4, "Voronoi_volume_A3": 17.1, "Bader_charge_e": 0.05, "moment_muB": 0.38}, "top_over_its_two_ends_eV": {"r²SCAN": [1.59, 1.59]}, "top_over_the_lowest_form_eV": {"r²SCAN": 1.63}}], "lowest_route_in_any_direction": {"hops_in_a_repeat": 4, "repeat_A": 2.69, "highest_hop": 2, "migration_barrier_eV": {"r²SCAN": 1.63, "PBEsol": 1.74, "RPBE": 1.52}}}, {"defect": "Ni as an interstitial, or on a site beside an interstitial Rh atom", "not_calculated": "The learned potential put this defect's forms, and any routes that it found, over 1 eV above another's."}], "at_the_interface": [{"defect": "Ni on a site", "searched": {"PET-MAD": {"starts": 34, "forms": 18}, "r²SCAN": {"forms": 9}}, "forms": [{"form": "A", "Ni": {"height_A": -1.1, "neighbours_A": {"Rh": [2.51, 2.51, 2.51, 2.6, 2.6, 2.6, 2.74, 2.74, 2.74]}, "next_atom_beyond_those_A": 3.21, "Voronoi_volume_A3": 14.8, "from_the_nearest_Rh_site_A": 0.05, "Bader_charge_e": 0.31, "moment_muB": 0.97}, "over_the_lowest_form_eV": {"r²SCAN": 0.0}}, {"form": "B", "Ni": {"height_A": -1.1, "neighbours_A": {"Rh": [2.56, 2.6, 2.6, 2.62, 2.63, 2.67, 2.68, 2.69, 2.7], "Si": [3.03], "N": [3.06, 3.13]}, "next_atom_beyond_those_A": 3.59, "Voronoi_volume_A3": 15.0, "from_the_nearest_Rh_site_A": 0.08, "Bader_charge_e": 0.31, "moment_muB": 1.01}, "over_the_lowest_form_eV": {"r²SCAN": 0.04}}, {"form": "C", "Ni": {"height_A": -0.97, "neighbours_A": {"N": [1.96], "Si": [2.33]}, "next_atom_beyond_those_A": 2.56, "Voronoi_volume_A3": 12.2, "from_the_nearest_Rh_site_A": 0.05, "Bader_charge_e": 0.3, "moment_muB": 0.54}, "over_the_lowest_form_eV": {"r²SCAN": 0.07}}], "lowest_form_over_the_lowest_state_of_Ni_here_eV": {"r²SCAN": 0.0, "PBEsol": 0.0, "RPBE": 0.0}}, {"defect": "Ni in place of Rh, with one Rh vacancy", "searched": {"PET-MAD": {"starts": 292, "forms": 264, "paths": 246}, "r²SCAN": {"forms": 21, "paths": 14, "further_tops_looked_at": 5}}, "forms": [{"form": "A", "Ni": {"height_A": -0.99, "neighbours_A": {"N": [1.93]}, "next_atom_beyond_those_A": 2.35, "Voronoi_volume_A3": 12.4, "from_the_nearest_Rh_site_A": 0.11, "Bader_charge_e": 0.31, "moment_muB": 0.38}, "emptiest_Rh_site_before_it_was_emptied": {"height_A": -1.06, "neighbours_A": {"N": [2.18], "Si": [2.34]}, "next_atom_beyond_those_A": 2.64, "Voronoi_volume_A3": 13.1}, "nearest_atom_to_that_site_now_A": 2.06, "Ni_to_that_A": 2.75, "over_the_lowest_form_eV": {"r²SCAN": 0.0}}, {"form": "B", "Ni": {"height_A": -1.13, "neighbours_A": {"N": [2.03], "Si": [2.38], "Rh": [2.53, 2.59, 2.6, 2.6, 2.6, 2.64]}, "next_atom_beyond_those_A": 2.79, "Voronoi_volume_A3": 12.9, "from_the_nearest_Rh_site_A": 0.14, "Bader_charge_e": 0.29, "moment_muB": 0.47}, "emptiest_Rh_site_before_it_was_emptied": {"height_A": -1.0, "neighbours_A": {"N": [2.08], "Si": [2.4], "Rh": [2.61, 2.62, 2.64, 2.64, 2.66, 2.71, 2.72, 2.73, 2.85]}, "next_atom_beyond_those_A": 3.29, "Voronoi_volume_A3": 12.8}, "nearest_atom_to_that_site_now_A": 1.87, "Ni_to_that_A": 2.76, "over_the_lowest_form_eV": {"r²SCAN": 0.12}}, {"form": "C", "Ni": {"height_A": -0.8, "neighbours_A": {"N": [2.0]}, "next_atom_beyond_those_A": 2.57, "Voronoi_volume_A3": 14.5, "from_the_nearest_Rh_site_A": 0.07, "Bader_charge_e": 0.44, "moment_muB": 0.94}, "emptiest_Rh_site_before_it_was_emptied": {"height_A": -1.06, "neighbours_A": {"Rh": [2.55, 2.55, 2.55, 2.64, 2.64, 2.64, 2.74, 2.74, 2.74]}, "next_atom_beyond_those_A": 3.2, "Voronoi_volume_A3": 15.1}, "nearest_atom_to_that_site_now_A": 2.42, "Ni_to_that_A": 2.78, "over_the_lowest_form_eV": {"r²SCAN": 0.26}}, {"form": "D", "Ni": {"height_A": -1.12, "neighbours_A": {"Rh": [2.46, 2.46, 2.5, 2.57, 2.58, 2.6, 2.71, 2.71]}, "next_atom_beyond_those_A": 3.18, "Voronoi_volume_A3": 15.1, "from_the_nearest_Rh_site_A": 0.06, "Bader_charge_e": 0.28, "moment_muB": 0.88}, "emptiest_Rh_site_before_it_was_emptied": {"height_A": -0.85, "neighbours_A": {"N": [2.11]}, "next_atom_beyond_those_A": 2.63, "Voronoi_volume_A3": 14.3}, "nearest_atom_to_that_site_now_A": 2.25, "Ni_to_that_A": 2.76, "over_the_lowest_form_eV": {"r²SCAN": 1.02}}, {"form": "E", "Ni": {"height_A": -0.8, "neighbours_A": {"N": [2.04, 2.76], "Rh": [2.43, 2.65, 2.7, 2.71, 2.71], "Si": [2.54, 2.62]}, "next_atom_beyond_those_A": 2.89, "Voronoi_volume_A3": 13.9, "from_the_nearest_Rh_site_A": 0.28, "Bader_charge_e": 0.38, "moment_muB": 0.83}, "emptiest_Rh_site_before_it_was_emptied": {"height_A": -0.85, "neighbours_A": {"N": [2.11]}, "next_atom_beyond_those_A": 2.63, "Voronoi_volume_A3": 14.3}, "nearest_atom_to_that_site_now_A": 2.21, "Ni_to_that_A": 2.35, "over_the_lowest_form_eV": {"r²SCAN": 1.17}}, {"form": "F", "Ni": {"height_A": -0.83, "neighbours_A": {"N": [2.19, 2.79], "Si": [2.43, 2.87], "Rh": [2.48, 2.58, 2.59, 2.64, 2.7, 2.74, 2.88, 2.95]}, "next_atom_beyond_those_A": 3.49, "Voronoi_volume_A3": 13.5, "from_the_nearest_Rh_site_A": 0.06, "Bader_charge_e": 0.27, "moment_muB": 0.76}, "emptiest_Rh_site_before_it_was_emptied": {"height_A": -1.17, "neighbours_A": {"Si": [2.26], "Rh": [2.57, 2.58, 2.63, 2.64, 2.65, 2.67, 2.67, 2.68, 2.88]}, "next_atom_beyond_those_A": 3.03, "Voronoi_volume_A3": 13.5}, "nearest_atom_to_that_site_now_A": 2.04, "Ni_to_that_A": 2.9, "over_the_lowest_form_eV": {"r²SCAN": 1.32}}], "lowest_form_over_the_lowest_state_of_Ni_here_eV": {"r²SCAN": 0.69, "PBEsol": 0.69, "RPBE": 0.71}, "main_hops": [{"hop": 1, "between_forms": ["D", "C"], "atoms_that_move_A": [["Ni", 2.79]], "Ni_at_the_top": {"height_A": -0.42, "neighbours_A": {"N": [1.95]}, "next_atom_beyond_those_A": 2.36, "Voronoi_volume_A3": 17.4, "Bader_charge_e": 0.6, "moment_muB": 1.2}, "top": "A saddle that converged only to 0.21 eV/Å.", "top_over_its_two_ends_eV": {"r²SCAN": [0.8, 1.57]}, "top_over_the_lowest_form_eV": {"r²SCAN": 1.83}}, {"hop": 2, "between_forms": ["B", "one that isn't listed"], "atoms_that_move_A": [["Rh", 2.98]], "Rh_at_the_top": {"height_A": -1.21, "neighbours_A": {"N": [2.24], "Si": [2.28], "Ni": [2.34], "Rh": [2.41, 2.65, 2.75, 2.8]}, "next_atom_beyond_those_A": 2.96, "Voronoi_volume_A3": 15.3, "Bader_charge_e": -0.14, "moment_muB": 0.11}, "top_over_the_lowest_form_eV": {"r²SCAN": 1.92}}, {"hop": 3, "between_forms": ["E", "F"], "atoms_that_move_A": [["Rh", 2.56]], "Rh_at_the_top": {"height_A": -0.95, "neighbours_A": {"N": [2.15], "Si": [2.3], "Ni": [2.46], "Rh": [2.51, 2.56]}, "next_atom_beyond_those_A": 2.88, "Voronoi_volume_A3": 16.9, "Bader_charge_e": -0.14, "moment_muB": 0.11}, "top_over_its_two_ends_eV": {"r²SCAN": [0.82, 0.66]}, "top_over_the_lowest_form_eV": {"r²SCAN": 1.98}}], "lowest_route_along_[-101]": {"hops_in_a_repeat": 28, "repeat_A": {"[-101]": 6.72, "[1-21]": 11.63}, "highest_hop": 3, "migration_barrier_eV": {"r²SCAN": 1.98, "PBEsol": 2.18, "RPBE": 1.8}}, "lowest_route_along_[1-21]": {"hops_in_a_repeat": 28, "repeat_A": {"[-101]": 6.72, "[1-21]": 11.63}, "highest_hop": 3, "migration_barrier_eV": {"r²SCAN": 1.98, "PBEsol": 2.18, "RPBE": 1.8}}}, {"defect": "Ni as an interstitial, or on a site beside an interstitial Rh atom", "searched": {"PET-MAD": {"starts": 268, "forms": 82, "paths": 379}, "r²SCAN": {"forms": 8, "paths": 8, "further_tops_looked_at": 1}}, "forms": [{"form": "A", "Ni": {"height_A": -1.11, "neighbours_A": {"Rh": [2.52, 2.53, 2.54, 2.59, 2.6, 2.62, 2.69, 2.72, 2.77]}, "next_atom_beyond_those_A": 3.09, "Voronoi_volume_A3": 14.7, "from_the_nearest_Rh_site_A": 0.05, "Bader_charge_e": 0.31, "moment_muB": 0.99}, "Rh_atom_farthest_off_a_site": {"height_A": 0.97, "neighbours_A": {"N": [2.02, 2.18, 2.2]}, "next_atom_beyond_those_A": 2.44, "Voronoi_volume_A3": 14.1, "from_the_nearest_Rh_site_A": 2.41}, "Ni_to_that_A": 4.85, "host_atoms_well_off_their_sites": 2, "over_the_lowest_form_eV": {"r²SCAN": 0.0}}, {"form": "B", "Ni": {"height_A": 0.85, "neighbours_A": {"N": [1.9, 2.03, 2.04], "Si": [2.19]}, "next_atom_beyond_those_A": 2.42, "Voronoi_volume_A3": 10.7, "from_the_nearest_Rh_site_A": 2.38, "Bader_charge_e": 0.41, "moment_muB": 0.77}, "host_atoms_well_off_their_sites": 1, "over_the_lowest_form_eV": {"r²SCAN": 0.84}}, {"form": "C", "Ni": {"height_A": 1.01, "neighbours_A": {"N": [1.85, 1.86]}, "next_atom_beyond_those_A": 2.17, "Voronoi_volume_A3": 10.8, "from_the_nearest_Rh_site_A": 2.33, "Bader_charge_e": 0.47, "moment_muB": -0.0}, "host_atoms_well_off_their_sites": 2, "over_the_lowest_form_eV": {"r²SCAN": 1.11}}], "lowest_form_over_the_lowest_state_of_Ni_here_eV": {"r²SCAN": 0.53, "PBEsol": 0.5, "RPBE": 0.57}, "main_hops": [{"hop": 1, "between_forms": ["C", "one that isn't listed"], "atoms_that_move_A": [["Ni", 2.07], ["N", 1.12], ["N", 0.92]], "Ni_at_the_top": {"height_A": 0.86, "neighbours_A": {"N": [1.83, 2.05, 2.27], "Si": [2.14], "Rh": [2.42]}, "next_atom_beyond_those_A": 2.44, "Voronoi_volume_A3": 11.0, "Bader_charge_e": 0.36, "moment_muB": 0.31}, "top_over_the_lowest_form_eV": {"r²SCAN": 1.81}}, {"hop": 2, "between_forms": ["B", "C"], "atoms_that_move_A": [["Ni", 2.45]], "Ni_at_the_top": {"height_A": 1.39, "neighbours_A": {"N": [1.82, 1.99]}, "next_atom_beyond_those_A": 2.23, "Voronoi_volume_A3": 10.7, "Bader_charge_e": 0.61, "moment_muB": 0.63}, "top_over_its_two_ends_eV": {"r²SCAN": [1.0, 0.74]}, "top_over_the_lowest_form_eV": {"r²SCAN": 1.85}}], "lowest_route_along_[-101]": {"hops_in_a_repeat": 8, "repeat_A": {"[-101]": 6.72, "[1-21]": 11.64}, "highest_hop": 2, "migration_barrier_eV": {"r²SCAN": 1.85, "PBEsol": 1.96, "RPBE": 1.66}}, "lowest_route_along_[1-21]": {"hops_in_a_repeat": 8, "repeat_A": {"[-101]": 6.72, "[1-21]": 11.64}, "highest_hop": 2, "migration_barrier_eV": {"r²SCAN": 1.85, "PBEsol": 1.96, "RPBE": 1.66}}}], "result": {"in the perfect crystal": {"carried_in_r²SCAN_by": "Ni in place of Rh, with one Rh vacancy", "activation_energy_eV": {"r²SCAN": 3.44, "PBEsol": 3.77, "RPBE": 3.19}}, "along [-101]": {"carried_in_r²SCAN_by": "Ni as an interstitial, or on a site beside an interstitial Rh atom", "activation_energy_eV": {"r²SCAN": 2.38, "PBEsol": 2.46, "RPBE": 2.22}}, "along [1-21]": {"carried_in_r²SCAN_by": "Ni as an interstitial, or on a site beside an interstitial Rh atom", "activation_energy_eV": {"r²SCAN": 2.38, "PBEsol": 2.46, "RPBE": 2.22}}, "segregation_energy_eV_negative_if_bound": {"r²SCAN": -0.33, "PBEsol": -0.38, "RPBE": -0.31}, "easiest_top_over_the_lowest_state_in_the_perfect_crystal_eV": {"r²SCAN": 2.05, "PBEsol": 2.08, "RPBE": 1.92}, "easiest_direction_less_the_perfect_crystal_eV": {"r²SCAN": -1.05, "PBEsol": -1.31, "RPBE": -0.97}, "agreement": "The methods agree on the sign. In r²SCAN, PBEsol and RPBE the activation energy is lower along the interface. They span 0.34 eV, or 26% of the largest.", "with_the_segregation_energy_counted": {"about": "That difference plus the segregation energy is the change in the activation energy of the flux of Ni, while it's dilute and in equilibrium with the perfect crystal. A strongly bound one soon fills its sites, and then gains less.", "easiest_direction_less_the_perfect_crystal_eV": {"r²SCAN": -1.38, "PBEsol": -1.69, "RPBE": -1.28}, "agreement": "The methods agree on the sign. In r²SCAN, PBEsol and RPBE that flux has a lower activation energy along the interface. They span 0.41 eV, or 24% of the largest."}, "log10_rates": {"about": "The common logarithm of (kT/h) exp(−E/kT), per second, with that activation energy as E. The prefactor is assumed, and entropies and correlation are left out, so it may be off by a few powers of ten.", "at_100_C": {"easiest direction": {"r²SCAN": -19.3, "PBEsol": -20.3, "RPBE": -17.1, "spread": 3.2}, "perfect crystal": {"r²SCAN": -33.6, "PBEsol": -38.0, "RPBE": -30.2, "spread": 7.8}}, "at_400_C": {"easiest direction": {"r²SCAN": -4.7, "PBEsol": -5.3, "RPBE": -3.5, "spread": 1.8}, "perfect crystal": {"r²SCAN": -12.6, "PBEsol": -15.1, "RPBE": -10.7, "spread": 4.4}}}}, "structures": {"of": "Ni as an interstitial, or on a site beside an interstitial Rh atom, at the interface, relaxed in r²SCAN", "cell_A": [[13.4368, 0.0, 0.0], [-6.7184, 11.6366, 0.0], [0.0, 0.0, 22.7301]], "interface_at_z_A": 11.37, "symbols": "Si Si Si N N N N Si Si Si N N N N Si Si Si N N N N Si Si Si N N N N Si Si Si N N N N Si Si Si N N N N Rh Rh Rh Rh Rh Rh Rh Rh Rh Rh Rh Rh Rh Rh Rh Rh Rh Rh Rh Rh Rh Rh Rh Rh Rh Si Si Si N N N N Si Si Si N N N N Si Si Si N N N N Si Si Si N N N N Si Si Si N N N N Si Si Si N N N N Si Si Si N N N N Si Si Si N N N N Si Si Si N N N N Si Si Si N N N N Si Si Si N N N N Si Si Si N N N N Si Si Si N N N N Si Si Si N N N N Si Si Si N N N N Si Si Si N N N N Si Si Si N N N N Si Si Si N N N N Rh Rh Rh Rh Rh Rh Rh Rh Rh Rh Rh Rh Rh Rh Rh Rh Rh Rh Rh Rh Rh Rh Rh Rh Rh Rh Rh Rh Rh Rh Rh Rh Rh Rh Rh Rh Rh Rh Rh Rh Rh Rh Rh Rh Rh Rh Rh Rh Rh Rh Rh Rh Rh Rh Rh Rh Rh Rh Rh Rh Rh Rh Rh Rh Rh Rh Rh Rh Rh Rh Rh Rh Rh Rh Rh Rh Rh Rh Rh Rh Rh Rh Rh Rh Rh Rh Rh Rh Rh Rh Rh Rh Rh Rh Rh Rh Rh Rh Rh Rh Ni", "lowest_form_A": [[5.54, 6.32, 21.01], [5.15, 9.35, 21.0], [2.75, 7.55, 20.96], [4.5, 7.74, 21.07], [11.21, 1.06, 20.9], [6.91, 1.42, 20.9], [2.03, 9.16, 20.9], [-1.2, 10.26, 21.0], [5.16, 1.6, 20.96], [-4.02, 11.43, 21.01], [-2.27, 11.63, 21.07], [4.49, 4.95, 20.89], [0.19, 5.29, 20.89], [2.04, 1.4, 20.89], [-1.2, 2.49, 20.96], [-1.53, 5.52, 21.01], [9.48, 3.67, 21.0], [-2.23, 3.91, 21.07], [-2.25, 8.87, 20.9], [6.88, 9.14, 20.9], [8.8, 5.27, 20.9], [7.87, 1.4, 22.33], [1.57, 10.0, 22.33], [10.71, 0.25, 22.33], [8.96, 0.0, 22.29], [2.17, 6.68, 22.28], [6.59, 6.1, 22.42], [4.6, 10.22, 22.42], [1.18, 5.32, 22.3], [1.52, 2.25, 22.3], [4.01, 4.08, 22.3], [2.24, 3.88, 22.2], [-4.73, 10.64, 22.42], [-0.17, 10.3, 22.42], [4.7, 2.54, 22.28], [7.78, 9.15, 22.37], [8.34, 6.04, 22.37], [-2.68, 8.09, 22.37], [-4.48, 7.76, 22.28], [9.01, 2.75, 22.42], [-0.16, 2.42, 22.28], [-1.86, 6.54, 22.42], [-5.71, 11.63, 1.37], [-0.47, 2.35, 1.54], [-1.8, 4.59, 1.66], [-3.11, 6.84, 1.65], [-4.36, 9.4, 1.65], [3.65, 0.03, 1.66], [2.27, 2.32, 1.72], [0.87, 4.64, 1.72], [-0.51, 6.89, 1.37], [-1.77, 9.26, 1.48], [-0.43, 11.61, 1.4], [4.92, 2.31, 1.54], [3.58, 4.69, 1.72], [2.26, 6.99, 1.54], [0.9, 9.22, 1.62], [8.96, 0.0, 1.68], [7.53, 2.38, 1.62], [6.22, 4.76, 1.37], [4.87, 7.02, 1.66], [3.6, 9.34, 1.4], [11.73, 0.05, 1.62], [10.27, 2.33, 1.4], [8.9, 4.66, 1.48], [7.47, 7.04, 1.65], [6.3, 9.36, 1.48], [5.58, 6.33, 12.3], [5.31, 9.5, 12.31], [2.86, 7.5, 12.36], [4.62, 7.83, 12.38], [11.22, 1.22, 12.4], [6.76, 1.38, 12.39], [2.2, 9.06, 12.39], [-0.97, 9.9, 12.26], [5.05, 1.47, 12.37], [-3.51, 10.4, 12.31], [-2.08, 11.37, 12.36], [4.48, 4.98, 12.27], [0.15, 5.27, 12.26], [1.92, 1.47, 12.16], [-1.21, 2.6, 12.36], [-1.57, 5.57, 12.3], [9.32, 3.65, 12.32], [11.07, 3.97, 12.38], [-2.5, 8.93, 12.47], [7.02, 9.24, 12.42], [8.59, 5.22, 12.27], [7.87, 1.37, 13.67], [1.62, 9.98, 13.69], [10.69, 0.24, 13.68], [8.95, -0.02, 13.62], [2.26, 6.66, 13.76], [6.49, 6.31, 13.78], [4.75, 10.3, 13.76], [1.2, 5.27, 13.67], [1.53, 2.3, 13.66], [3.96, 4.06, 13.66], [2.24, 3.88, 13.6], [-4.45, 10.43, 13.83], [-0.14, 10.02, 13.76], [4.6, 2.42, 13.77], [7.9, 9.0, 13.86], [8.19, 6.06, 13.72], [-2.8, 7.89, 13.8], [-4.51, 7.63, 13.76], [8.88, 2.8, 13.76], [-0.19, 2.52, 13.77], [-2.0, 6.37, 13.78], [5.5, 6.32, 15.2], [5.16, 9.36, 15.19], [2.73, 7.55, 15.19], [4.47, 7.74, 15.16], [11.19, 1.04, 15.17], [6.93, 1.4, 15.17], [2.06, 9.16, 15.18], [-1.18, 10.16, 15.17], [5.19, 1.59, 15.18], [-3.97, 11.43, 15.2], [4.5, -0.04, 15.13], [4.49, 4.88, 15.14], [0.23, 5.3, 15.15], [1.99, 1.38, 15.11], [-1.21, 2.45, 15.18], [-1.52, 5.47, 15.19], [9.44, 3.65, 15.18], [11.19, 3.87, 15.15], [-2.26, 8.76, 15.21], [6.91, 9.14, 15.25], [8.7, 5.24, 15.18], [7.92, 1.4, 16.6], [1.54, 10.01, 16.6], [10.7, 0.19, 16.6], [8.96, -0.01, 16.6], [2.23, 6.71, 16.62], [6.49, 6.3, 16.63], [4.71, 10.22, 16.63], [1.2, 5.28, 16.59], [1.52, 2.24, 16.58], [3.98, 4.05, 16.59], [2.24, 3.85, 16.57], [-4.49, 10.6, 16.64], [-0.22, 10.17, 16.62], [4.7, 2.44, 16.62], [7.92, 9.16, 16.66], [8.24, 6.12, 16.61], [-2.74, 7.93, 16.65], [-4.49, 7.74, 16.63], [8.95, 2.82, 16.63], [-0.22, 2.43, 16.61], [-2.01, 6.33, 16.64], [5.52, 6.33, 18.08], [5.18, 9.36, 18.08], [2.73, 7.56, 18.06], [4.48, 7.75, 18.08], [11.21, 1.02, 18.05], [6.94, 1.43, 18.05], [2.0, 9.16, 18.05], [-1.2, 10.21, 18.08], [5.19, 1.6, 18.06], [-3.99, 11.44, 18.09], [4.48, -0.01, 18.08], [4.49, 4.89, 18.03], [0.22, 5.31, 18.04], [2.0, 1.4, 18.03], [-1.2, 2.45, 18.06], [-1.53, 5.48, 18.09], [9.45, 3.67, 18.08], [-2.24, 3.87, 18.09], [-2.22, 8.78, 18.07], [6.93, 9.19, 18.08], [8.72, 5.27, 18.05], [7.92, 1.42, 19.48], [1.52, 10.03, 19.48], [10.7, 0.18, 19.48], [8.96, -0.0, 19.51], [2.24, 6.72, 19.5], [6.51, 6.31, 19.53], [4.69, 10.21, 19.53], [1.2, 5.3, 19.48], [1.52, 2.26, 19.47], [3.99, 4.06, 19.48], [2.24, 3.87, 19.49], [-4.5, 10.6, 19.54], [-0.22, 10.22, 19.52], [4.71, 2.45, 19.49], [7.91, 9.17, 19.51], [8.26, 6.14, 19.49], [-2.73, 7.95, 19.51], [-4.48, 7.75, 19.52], [8.96, 2.84, 19.53], [-0.22, 2.45, 19.49], [-2.01, 6.35, 19.53], [-4.47, 10.89, 3.79], [0.88, 1.54, 3.76], [-0.47, 3.84, 3.82], [-1.78, 6.2, 3.8], [-3.1, 8.53, 3.75], [-1.77, 10.88, 3.79], [3.63, 1.56, 3.82], [2.24, 3.88, 3.88], [0.88, 6.24, 3.75], [-0.45, 8.53, 3.8], [0.89, 10.87, 3.79], [6.28, 1.54, 3.69], [4.95, 3.89, 3.76], [3.56, 6.25, 3.82], [2.25, 8.56, 3.69], [3.59, 10.87, 3.79], [8.96, 1.58, 3.79], [7.6, 3.9, 3.81], [6.25, 6.21, 3.8], [4.91, 8.56, 3.79], [6.29, 10.87, 3.8], [11.62, 1.56, 3.68], [10.29, 3.87, 3.8], [8.93, 6.19, 3.75], [7.61, 8.58, 3.75], [-3.13, 10.1, 5.96], [2.23, 0.8, 5.95], [0.88, 3.12, 6.01], [-0.43, 5.45, 5.94], [-1.78, 7.77, 5.96], [-0.45, 10.1, 5.97], [4.95, 0.8, 5.98], [3.59, 3.1, 6.02], [2.25, 5.46, 6.01], [0.91, 7.78, 5.96], [2.23, 10.1, 5.94], [7.62, 0.81, 5.94], [6.27, 3.11, 5.99], [4.92, 5.42, 5.95], [3.57, 7.78, 5.98], [4.93, 10.09, 5.97], [10.3, 0.79, 5.94], [8.96, 3.14, 5.99], [7.6, 5.45, 5.97], [6.27, 7.78, 5.95], [-5.81, 10.1, 5.97], [12.97, 0.8, 5.95], [11.64, 3.1, 5.98], [10.29, 5.45, 5.96], [-4.48, 7.78, 5.9], [-1.8, 9.35, 8.14], [3.55, 0.04, 8.1], [2.22, 2.35, 8.18], [0.91, 4.69, 8.16], [-0.42, 7.02, 8.12], [0.88, 9.35, 8.13], [6.28, 0.07, 8.14], [4.91, 2.36, 8.28], [3.58, 4.65, 8.16], [2.24, 6.98, 8.26], [3.56, 9.31, 8.14], [8.96, 0.03, 8.12], [7.64, 2.4, 8.2], [6.27, 4.64, 8.15], [4.92, 6.96, 8.1], [6.26, 9.3, 8.15], [4.92, 11.64, 8.13], [10.32, 2.34, 8.15], [8.98, 4.7, 8.18], [7.65, 7.04, 8.13], [-4.48, 9.31, 8.15], [0.87, 0.04, 8.1], [-0.44, 2.37, 8.25], [-1.75, 4.7, 8.1], [-3.17, 7.03, 8.14], [-0.44, 8.62, 10.34], [-1.82, 11.03, 10.26], [3.48, 1.68, 10.6], [-5.76, 11.34, 12.34], [0.82, 6.24, 10.5], [2.14, 8.63, 10.36], [0.89, 10.93, 10.3], [6.38, 1.64, 10.37], [4.93, 3.95, 10.47], [3.45, 6.09, 10.51], [4.83, 8.44, 10.3], [3.56, 10.86, 10.3], [8.99, 1.6, 10.33], [7.67, 3.95, 10.48], [6.34, 6.22, 10.18], [7.56, 8.55, 10.48], [6.19, 10.84, 10.28], [11.61, 1.45, 10.35], [10.48, 3.88, 10.28], [8.99, 6.22, 10.46], [-3.12, 8.53, 10.41], [-4.47, 10.83, 10.21], [0.88, 1.55, 10.46], [-0.27, 3.88, 10.51], [-1.81, 6.31, 10.19], [2.25, 3.89, 10.26]], "top_of_the_easiest_route_A": [[5.54, 6.32, 21.01], [5.15, 9.35, 21.0], [2.75, 7.55, 20.96], [4.5, 7.74, 21.07], [11.21, 1.06, 20.9], [6.91, 1.42, 20.9], [2.03, 9.16, 20.9], [-1.2, 10.26, 21.0], [5.16, 1.6, 20.96], [-4.02, 11.43, 21.01], [-2.27, 11.63, 21.07], [4.49, 4.95, 20.89], [0.19, 5.29, 20.89], [2.04, 1.4, 20.89], [-1.2, 2.49, 20.96], [-1.53, 5.52, 21.01], [9.48, 3.67, 21.0], [-2.23, 3.91, 21.07], [-2.25, 8.87, 20.9], [6.88, 9.14, 20.9], [8.8, 5.27, 20.9], [7.87, 1.4, 22.33], [1.57, 10.0, 22.33], [10.71, 0.25, 22.33], [8.96, 0.0, 22.29], [2.17, 6.68, 22.28], [6.59, 6.1, 22.42], [4.6, 10.22, 22.42], [1.18, 5.32, 22.3], [1.52, 2.25, 22.3], [4.01, 4.08, 22.3], [2.24, 3.88, 22.2], [-4.73, 10.64, 22.42], [-0.17, 10.3, 22.42], [4.7, 2.54, 22.28], [7.78, 9.15, 22.37], [8.34, 6.04, 22.37], [-2.68, 8.09, 22.37], [-4.48, 7.76, 22.28], [9.01, 2.75, 22.42], [-0.16, 2.42, 22.28], [-1.86, 6.54, 22.42], [-5.71, 11.63, 1.37], [-0.47, 2.35, 1.54], [-1.8, 4.59, 1.66], [-3.11, 6.84, 1.65], [-4.36, 9.4, 1.65], [3.65, 0.03, 1.66], [2.27, 2.32, 1.72], [0.87, 4.64, 1.72], [-0.51, 6.89, 1.37], [-1.77, 9.26, 1.48], [-0.43, 11.61, 1.4], [4.92, 2.31, 1.54], [3.58, 4.69, 1.72], [2.26, 6.99, 1.54], [0.9, 9.22, 1.62], [8.96, 0.0, 1.68], [7.53, 2.38, 1.62], [6.22, 4.76, 1.37], [4.87, 7.02, 1.66], [3.6, 9.34, 1.4], [11.73, 0.05, 1.62], [10.27, 2.33, 1.4], [8.9, 4.66, 1.48], [7.47, 7.04, 1.65], [6.3, 9.36, 1.48], [5.54, 5.83, 12.27], [5.68, 10.25, 12.16], [2.35, 7.25, 12.33], [4.05, 6.8, 12.19], [11.16, 1.21, 12.38], [6.72, 1.34, 12.42], [2.17, 8.94, 12.43], [-1.19, 9.96, 12.33], [5.03, 1.43, 12.43], [-4.05, 11.27, 12.33], [-2.27, 11.39, 12.4], [4.89, 4.29, 12.39], [0.11, 5.17, 12.31], [2.07, 1.28, 12.29], [-1.22, 2.56, 12.36], [-1.6, 5.52, 12.32], [9.29, 3.58, 12.31], [11.05, 3.92, 12.38], [-2.31, 8.68, 12.35], [6.85, 9.01, 12.47], [8.58, 5.17, 12.24], [7.82, 1.33, 13.7], [1.56, 9.93, 13.67], [10.62, 0.27, 13.68], [8.91, -0.06, 13.61], [2.0, 6.58, 13.87], [6.45, 6.2, 13.73], [4.85, 10.39, 13.71], [1.12, 5.11, 13.75], [1.54, 2.18, 13.68], [3.98, 3.85, 13.73], [2.23, 3.78, 13.61], [-4.54, 10.48, 13.8], [-0.2, 10.04, 13.75], [4.49, 2.21, 13.88], [7.93, 9.03, 13.79], [8.18, 6.05, 13.68], [-2.79, 7.83, 13.75], [-4.52, 7.62, 13.71], [8.84, 2.76, 13.76], [-0.2, 2.44, 13.77], [-2.04, 6.28, 13.81], [5.47, 6.25, 15.15], [5.21, 9.38, 15.14], [2.66, 7.52, 15.16], [4.45, 7.74, 14.98], [11.14, 1.03, 15.18], [6.9, 1.34, 15.2], [2.02, 9.14, 15.18], [-1.21, 10.09, 15.19], [5.15, 1.46, 15.26], [-4.02, 11.36, 15.21], [4.45, -0.14, 15.21], [4.45, 4.81, 15.15], [0.16, 5.15, 15.22], [1.96, 1.32, 15.17], [-1.23, 2.41, 15.19], [-1.57, 5.4, 15.22], [9.4, 3.62, 15.18], [11.14, 3.81, 15.16], [-2.27, 8.7, 15.18], [6.93, 9.11, 15.22], [8.68, 5.22, 15.15], [7.89, 1.37, 16.62], [1.52, 9.99, 16.6], [10.68, 0.16, 16.6], [8.94, -0.04, 16.6], [2.21, 6.68, 16.62], [6.45, 6.28, 16.6], [4.7, 10.19, 16.6], [1.18, 5.24, 16.62], [1.5, 2.2, 16.6], [3.97, 4.0, 16.61], [2.22, 3.82, 16.59], [-4.52, 10.55, 16.67], [-0.23, 10.13, 16.63], [4.68, 2.39, 16.65], [7.9, 9.12, 16.66], [8.21, 6.09, 16.59], [-2.76, 7.89, 16.63], [-4.51, 7.7, 16.62], [8.91, 2.8, 16.64], [-0.25, 2.39, 16.62], [-2.04, 6.28, 16.65], [5.51, 6.31, 18.07], [5.17, 9.34, 18.07], [2.72, 7.54, 18.06], [4.47, 7.73, 18.04], [11.2, 0.99, 18.05], [6.93, 1.4, 18.07], [2.0, 9.14, 18.05], [-1.21, 10.18, 18.08], [5.18, 1.57, 18.1], [-4.0, 11.41, 18.1], [4.47, -0.04, 18.11], [4.49, 4.87, 18.04], [0.21, 5.29, 18.06], [1.98, 1.37, 18.05], [-1.22, 2.43, 18.06], [-1.54, 5.46, 18.1], [9.43, 3.66, 18.07], [-2.26, 3.85, 18.09], [-2.24, 8.75, 18.05], [6.92, 9.16, 18.08], [8.69, 5.25, 18.04], [7.92, 1.41, 19.49], [1.52, 10.02, 19.48], [10.7, 0.17, 19.49], [8.95, -0.02, 19.51], [2.24, 6.71, 19.5], [6.5, 6.31, 19.52], [4.69, 10.19, 19.52], [1.2, 5.29, 19.49], [1.52, 2.25, 19.48], [3.99, 4.05, 19.48], [2.23, 3.86, 19.49], [-4.51, 10.58, 19.55], [-0.23, 10.2, 19.52], [4.7, 2.45, 19.5], [7.9, 9.15, 19.51], [8.25, 6.13, 19.49], [-2.74, 7.94, 19.5], [-4.49, 7.74, 19.52], [8.96, 2.83, 19.53], [-0.23, 2.44, 19.49], [-2.02, 6.34, 19.54], [-4.46, 10.9, 3.78], [0.9, 1.56, 3.76], [-0.46, 3.87, 3.83], [-1.77, 6.22, 3.79], [-3.09, 8.54, 3.75], [-1.76, 10.89, 3.8], [3.65, 1.58, 3.81], [2.25, 3.91, 3.87], [0.89, 6.25, 3.75], [-0.44, 8.55, 3.81], [0.89, 10.88, 3.8], [6.29, 1.56, 3.69], [4.96, 3.91, 3.77], [3.57, 6.27, 3.82], [2.26, 8.58, 3.69], [3.6, 10.89, 3.79], [8.96, 1.6, 3.78], [7.61, 3.92, 3.81], [6.26, 6.23, 3.79], [4.92, 8.58, 3.78], [6.3, 10.89, 3.79], [11.62, 1.58, 3.68], [10.3, 3.89, 3.8], [8.94, 6.21, 3.75], [7.63, 8.6, 3.74], [-3.11, 10.12, 5.96], [2.26, 0.84, 5.92], [0.9, 3.15, 6.0], [-0.41, 5.48, 5.95], [-1.77, 7.79, 5.97], [-0.44, 10.13, 5.99], [4.97, 0.83, 5.98], [3.61, 3.13, 6.0], [2.26, 5.49, 6.0], [0.92, 7.82, 5.96], [2.24, 10.13, 5.95], [7.63, 0.84, 5.94], [6.29, 3.14, 6.01], [4.94, 5.46, 5.96], [3.58, 7.83, 5.97], [4.95, 10.13, 5.95], [10.31, 0.83, 5.92], [8.97, 3.16, 5.99], [7.62, 5.48, 5.97], [6.3, 7.81, 5.94], [-5.79, 10.14, 5.95], [13.0, 0.83, 5.93], [11.66, 3.13, 5.99], [10.31, 5.48, 5.97], [-4.46, 7.8, 5.89], [-1.79, 9.38, 8.18], [3.58, 0.08, 8.09], [2.26, 2.39, 8.17], [0.93, 4.72, 8.17], [-0.4, 7.05, 8.13], [0.88, 9.38, 8.18], [6.29, 0.09, 8.15], [4.94, 2.38, 8.25], [3.62, 4.72, 8.18], [2.23, 7.06, 8.19], [3.59, 9.38, 8.15], [8.97, 0.08, 8.11], [7.66, 2.43, 8.23], [6.3, 4.7, 8.15], [4.95, 7.06, 8.09], [6.3, 9.35, 8.11], [4.93, 11.7, 8.07], [10.34, 2.39, 8.14], [9.0, 4.73, 8.18], [7.67, 7.07, 8.13], [-4.45, 9.31, 8.14], [0.92, 0.09, 8.07], [-0.4, 2.39, 8.26], [-1.72, 4.73, 8.1], [-3.14, 7.05, 8.16], [-0.42, 8.66, 10.39], [-1.82, 11.04, 10.31], [3.59, 1.73, 10.54], [2.3, 3.98, 10.3], [0.91, 6.29, 10.67], [2.21, 8.74, 10.37], [0.92, 11.0, 10.3], [6.4, 1.66, 10.4], [4.94, 3.98, 10.4], [3.64, 6.33, 10.27], [4.93, 8.64, 10.31], [3.6, 10.95, 10.26], [9.02, 1.68, 10.39], [7.68, 4.01, 10.48], [6.34, 6.3, 10.2], [7.6, 8.62, 10.53], [6.3, 10.99, 10.18], [11.67, 1.53, 10.33], [10.5, 3.93, 10.27], [9.01, 6.26, 10.46], [-3.12, 8.58, 10.47], [-4.5, 10.85, 10.16], [0.99, 1.54, 10.5], [-0.25, 3.89, 10.54], [-1.76, 6.33, 10.22], [5.06, 8.2, 12.76]]}, "run_times": ["search for forms and paths on the learned potential PET-MAD, 22 runs (107 to 294 atoms): 2 to 1,951 s each on 8 vCPUs (AMD EPYC, AMD EPYC 9755, Intel Xeon).", "search for forms and paths on the learned potential PET-MAD, 3 runs (292 to 294 atoms): 100 to 15,306 s each on 16 vCPUs (AMD EPYC, AMD EPYC 9755).", "force constants on the learned potential PET-MAD, from which DFT's optimiser starts, 31 runs (292 to 294 atoms): 95 to 372 s each on 8 vCPUs (AMD EPYC, AMD EPYC 9755, Intel Xeon).", "r²SCAN relaxations of forms, paths and saddles in the DFT code, 35 runs (292 to 294 atoms): 27 to 640 s each on one H100.", "r²SCAN single point, with a search for lower electronic states, in the DFT code, 24 runs (107 to 294 atoms): 36 to 130 s each on one H100.", "PBEsol stresses of the perfect crystal, for its lattice, in the DFT code (1 atoms): 6 s on 16 vCPUs (AMD EPYC).", "PBEsol single point, with a search for lower electronic states, in the DFT code, 11 runs (107 to 294 atoms): 22 to 59 s each on one H100.", "RPBE stresses of the perfect crystal, for its lattice, in the DFT code (1 atoms): 5 s on 16 vCPUs (AMD EPYC).", "RPBE single point, with a search for lower electronic states, in the DFT code, 11 runs (107 to 294 atoms): 24 to 84 s each on one H100.", "r²SCAN single point, with a search for lower electronic states, in the DFT code (293 atoms): 112 s on one H200.", "PBEsol single point, with a search for lower electronic states, in the DFT code, 2 runs (108 to 293 atoms): 21 to 47 s each on one H200.", "RPBE single point, with a search for lower electronic states, in the DFT code, 2 runs (108 to 293 atoms): 22 to 56 s each on one H200.", "r²SCAN relaxations of forms, paths and saddles in the DFT code, 6 runs (107 to 108 atoms): 607 to 1,227 s each on 16 vCPUs (AMD EPYC 9755, Intel Xeon, Intel Xeon Platinum 8124M)."]}